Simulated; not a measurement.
{"formula": "NbV3Ru4", "space_group": "P4/mmm", "property": "magnetic ordering temperature, exchange couplings and magnons", "method": {"name": "r²SCAN linear response, with a classical Monte Carlo", "program": "The DFT code and UppASD 6.0.2"}, "notes": ["The spins are turned slightly, with all the electrons free to relax, and the energy is mapped on E = −Σ J e·e over pairs of unit vectors, so a positive J favours parallel spins.", "The Curie–Weiss temperature is much rougher than an ordering temperature, and can have the wrong sign where couplings compete.", "A coupling's neighbours are the number of such pairs that an atom of its first site has, on average.", "An element's sites are numbered as they come in the structure.", "The remaining notes are on the crystal's structure and ground state.", "r²SCAN can give a metal moments that are too large, or that the real one lacks, and can choose the wrong order."], "caution": "Some of these results are doubtful; see the notes after them.", "values": {"neel_temperature_K": 74, "mean_field_temperature_K": 174, "curie_weiss_temperature_K": 172, "model_keeps_the_order": true, "magnon_bandwidth_meV": 297, "mean_spins_with_what_they_induce_μB": {"V1": 0.69}, "chief_couplings": [{"pair": "V1–V1", "distance_Å": 2.95, "neighbours": 4, "spins": "parallel", "J_meV": 13.0}, {"pair": "V1–V1", "distance_Å": 4.17, "neighbours": 4, "spins": "parallel", "J_meV": -1.6}, {"pair": "V1–V1", "distance_Å": 5.89, "neighbours": 4, "spins": "parallel", "J_meV": -0.9}, {"pair": "V1–V1", "distance_Å": 6.59, "neighbours": 8, "spins": "parallel", "J_meV": -0.24}, {"pair": "V1–V1", "distance_Å": 8.33, "neighbours": 4, "spins": "parallel", "J_meV": 1.1}, {"pair": "V1–V1", "distance_Å": 16.73, "neighbours": 16, "spins": "opposed", "J_meV": -0.02}]}, "structure": {"cell": {"a": 2.946, "c": 12.925}, "sites": [["Nb", "1a", 0, 0, 0], ["V", "1b", 0, 0, 0.5], ["V", "2g", 0, 0, 0.2595], ["Ru", "2h", 0.5, 0.5, 0.1554], ["Ru", "2h", 0.5, 0.5, 0.3829]], "relaxed_in": "r²SCAN", "starting_structure": "a guess, made by putting other elements into another crystal's structure, and relaxing or resizing it with learned potentials"}, "ground_state": {"method": "r²SCAN", "program": "dft", "energy_above_hull_meV_per_atom": null, "magnetic_order": "antiferromagnetic", "kind_of_order_is_decided_in_this_method": false}, "notes_on_the_results": {"notes": ["In this calculation it is a metal. The moment on V2 (0.14 μB) counts as induced, and not as a spin. Induced moments are by Hirshfeld's partitioning.", "All of one atom's couplings add up to: V1 +45.1 meV. In such a sum each counts as positive where it favours this order. The model fades them out between 12 and 24 Å, and each sum is of the faded ones, though the chief couplings are given whole. In the model, parallel spins lie 0.33 meV per spin above this order, with the structure held.", "In the model this order is stable against every small turn, so no spiral, canting or other order lies lower.", "Moments this small change their size as they turn, which the model leaves out, so the temperatures may be wrong by a factor of two or more.", "The magnons are from linear spin-wave theory without anisotropy, and long waves travel at 2.6 km/s in the fastest direction. The long waves' speed in the slowest direction couldn't be settled. But the long waves depend too much on distant couplings for that to be given as a value. The higher magnons would be broadened by the electrons' spin flips. The model holds these small moments at a fixed size, so its magnons may be far off.", "The response is on a k-mesh of 450 points, with a smearing of 0.1 eV.", "A metal's distant couplings converge slowly. In our test on 142 metals of up to 16 atoms, by the force theorem, a k-mesh 1.5 times as fine, with the couplings faded out by 36 Å, changed the mean-field temperature by a median 1%. It changed those stiffnesses and magnon speeds that we would give as values by a median 3%, and one in ten by over 14%, and it reversed the order's stability against small turns in 9 of the metals.", "With all its spins parallel, the crystal lies 0.88 meV per spin above this order in r²SCAN, which is far more than in the model. The long magnons' speed rests on that energy, so the model's is doubtful.", "The remaining notes are on the crystal's structure and ground state.", "The energy above the hull isn't given, since it didn't pass our checks.", "The magnetic order is undecided, since the lowest states are too close to rank with confidence."]}, "run_times": {"this_property": ["r²SCAN single point (16 atoms, 98 k-points, spin-polarised, light settings): 24 s on 4 vCPUs (AMD EPYC).", "r²SCAN single point with exchange couplings (16 atoms, 450 k-points, spin-polarised): 15 min on 16 vCPUs (Intel Xeon).", "UppASD, classical Heisenberg Monte Carlo temperature scan with the model's ground state and spin waves (2 spins and 502 couplings per cell, supercells of some thousands of spins): 6.3 min on 2 vCPUs (AMD EPYC).", "Together these used 4.2 vCPU-hours."]}}